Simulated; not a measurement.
{"reaction": "TaBr5 + (CH3)2NNH2 → Ta(CH3N(CH3)NH)Br4 + HBr", "what": "Protolysis in the gas: the CH3N(CH3)NH of (CH3)2NNH2 takes the place of Br on Ta, and that leaves with its H.", "about": "One reaction of two uncharged molecules in the gas. The first is a precursor for atomic layer or chemical vapour deposition, a fragment of one or the product of its earlier exchanges, and the other a co-reactant, etchant, by-product or radical that it may meet. Such reactions run where doses overlap, and are only analogues of those on a surface. The reaction was listed by rule, so the same pair may react faster in another way, and its molecules may never have been made. Each is taken as a monomer, though some, such as BH3 and many of Al's, dimerise. Formulas show which atoms are joined, and no multiple bonds.", "method": {"program": "PySCF 2.15.1, in Gaussian basis sets with density fitting. Elements beyond Kr have scalar-relativistic core potentials, and lighter ones no relativity.", "search": "The learned potential OrbMol-v2 searched each molecule's shapes, conformers and spins. It sought the path from random guesses with the bonds half made, and by drawing the free molecules together, and followed each saddle down on both sides. Isomers of one complex are taken to interconvert freely.", "structures": "The lowest few forms of each molecule and the lowest path's saddles were relaxed in ωB97X-D3(BJ), in def2-TZVP with def2-SVP on C and H. So were that path's intermediates, and the reactants' complex and the deepest one where the potential binds them by over 34 kJ/mol, in one whole spin. That functional also gave the harmonic vibrations (by finite differences), the dipoles, the Mayer bond orders and the Hirshfeld charges, whose free atoms are spherical, spin-restricted Hartree–Fock ones.", "energies": "Single points on those structures in def2-TZVPD, with no counterpoise correction. ωB97M-V is the main method, and each molecule has the spin that is lowest in it. Open shells are unrestricted, and so is a singlet saddle, pair's complex or molecule with a partly filled d shell, where ωB97X-D3(BJ) finds that lower. Those states were tested for stability only in that functional, from which the others start. The d⁰ molecules of Cr, Ru and Os were tested too, unless a doubt says otherwise, but are taken as open shells only where all four functionals prefer that by 8 kJ/mol or more, since exact exchange favours it. Other singlet molecules are restricted and untested. r²SCAN has no exact exchange, and usually puts barriers too low. Spin–orbit coupling is left out, but for the levels of free O, OH and halogen atoms, which are from separate first-order PBE0 runs in our DFT code.", "thermal_terms": "Ideal gases at 1 bar, of rigid rotors with unscaled harmonic vibrations, each in one conformer. The entropy of modes under about 100 cm⁻¹ is damped by Grimme's formula. All the methods share these terms.", "rates": "Transition-state theory from the free reactants over each saddle, with Eckart's tunnelling. That is in series with their meeting, as hard spheres 5 Å across, and with the products' parting, by detailed balance with such a meeting (or for a single product, with its falling apart at kT/h). They're forward rates, in the limit of high pressure, with any complex in a steady state. An error of 10 kJ/mol changes one eightfold at 300 °C. The shared entropies' error can be tenfold too, and isn't in the spread."}, "known_errors": ["Against measurements on small molecules, ωB97M-V missed three of our five marks. Its reaction enthalpies are off by 7 kJ/mol on average (8%) in 27 cases with no transition metal, which passed, and by 20 (24%) in 14 with one, which missed. Its 16 rates of abstraction are off threefold on average, which passed. Its 12 other rates are off twentyfold, and their changes between like cases by 106%, which missed. The worst are its only two of transition metals: Ti(NMe2)4 with NH3 is ten million times too slow, for no known reason, and Fe(CO)4 with H2, which changes spin, 20,000 times too fast. Its 20 activation energies are off by 7 kJ/mol (42%), which missed. In that order CCSD(T), which lacks that Ti case, is off by 6%, 16%, elevenfold, eightfold and 21%. Four more cases have no calculated rate. Nearly all the rates are of silanes and germanes, and none is of Mo, W, Ru, Rh or Ir, nor of an exchange between centres, a silylation, an addition to an oxo or a transfer of O.", "In 47 random cases with a rate, most of them small, a separate search from other random starts gave one over ten times higher in 1 (2%), by 300,000 times, and over ten times lower in 2.", "DFT refines only the potential's lowest saddle for a stage, unless that fails. "], "molecules": {"TaBr5": {"spin": "singlet", "reacting_bonds": ["Ta–Br 2.46 Å, order 1.15"], "charges_e": ["Ta +0.48"], "dipole_D": 0.01, "symmetry_number": 6}, "(CH3)2NNH2": {"spin": "singlet", "reacting_bonds": ["H–N 1.01 Å, order 0.99"], "dipole_D": 1.7, "symmetry_number": 1}, "Ta(CH3N(CH3)NH)Br4": {"spin": "singlet", "reacting_bonds": ["Ta–N 1.92 Å, order 1.22; summed over that group's 2 donor atoms, 1.71"], "charges_e": ["Ta +0.53"], "dipole_D": 7.28, "symmetry_number": 1}, "HBr": {"spin": "singlet", "reacting_bonds": ["H–Br 1.42 Å, order 0.99"], "dipole_D": 0.95, "symmetry_number": 1}}, "reaction_enthalpy_at_298_K_kJ_mol": {"ωB97M-V": -41.8, "PW6B95-D3(BJ)": -29.0, "PBE0-D3(BJ)": -29.2, "r²SCAN-D4": -23.6, "range": "18.2 kJ/mol, 59% of their mean size", "signs": "agree"}, "of_which_zero_point_kJ_mol": -12.2, "reaction_entropy_at_298_K_J_mol_K": -23.5, "ωB97M-V_reaction_free_energy_at_1_bar_kJ_mol": {"100 °C": -32.9, "200 °C": -30.6, "300 °C": -28.6, "400 °C": -26.6}, "paths": [{"whole_spin": "singlet", "tries": 128, "path": "The lowest found. A lower one may exist.", "stages": [{"saddle_between": "the reactants' complex and the products' complex, by descents on the potential, whose saddle is like this one", "imaginary_mode_cm-1": "750i", "enthalpy_over_the_free_reactants_at_298_K_kJ_mol": {"ωB97M-V": -10.8, "PW6B95-D3(BJ)": -8.7, "PBE0-D3(BJ)": -12.5, "r²SCAN-D4": -9.9, "range": "3.8 kJ/mol, 36% of their mean size", "signs": "agree"}, "of_which_zero_point_kJ_mol": -9.0, "entropy_at_298_K_J_mol_K": -189.5, "parting": ["Ta–Br 2.89 Å, order 0.48", "H–N 1.45 Å, order 0.21"], "forming": ["Ta–N 2.10 Å, order 0.82; summed over that group's 2 donor atoms, 1.27", "H–Br 1.57 Å, order 0.67"], "charge_on_the_first_reactants_atoms_e": -0.25, "structure_Å": "Ta 0.00 0.00 0.00; Br 0.11 -2.36 0.68; Br -0.84 -0.39 -2.30; Br 0.78 0.87 2.22; Br -0.43 2.74 -0.81; Br -2.33 0.19 0.80; C 3.07 -0.93 0.02; H 4.06 -0.50 -0.22; H 3.10 -2.02 -0.09; H 2.80 -0.69 1.06; N 2.05 -0.41 -0.90; C 2.38 -0.75 -2.29; H 2.20 -1.83 -2.44; H 3.44 -0.51 -2.49; H 1.73 -0.19 -2.97; N 1.74 0.95 -0.70; H 2.34 1.40 -0.03; H 0.88 1.99 -1.25"}], "lowest_complexes_found": [{"what": "the reactants' complex", "enthalpy_over_the_free_reactants_at_298_K_kJ_mol": {"ωB97M-V": -114.4, "PW6B95-D3(BJ)": -109.3, "PBE0-D3(BJ)": -108.7, "r²SCAN-D4": -104.2, "range": "10.2 kJ/mol, 9% of their mean size", "signs": "agree"}, "entropy_at_298_K_J_mol_K": -176.4, "parting": ["Ta–Br 2.48 Å, order 1.11", "H–N 1.02 Å, order 0.95"], "forming": ["Ta–N 2.35 Å, order 0.43", "H–Br 2.72 Å, order 0.00"], "charge_on_the_first_reactants_atoms_e": -0.22}]}], "rates": {"°C": [100, 200, 300, 400], "log10_rate_constant_cm3_per_molecule_and_s": {"ωB97M-V": [-14.8, -15.0, -15.0, -15.1], "PW6B95-D3(BJ)": [-15.1, -15.2, -15.2, -15.2], "PBE0-D3(BJ)": [-14.6, -14.8, -14.9, -14.9], "r²SCAN-D4": [-15.0, -15.1, -15.1, -15.1], "range": [0.5, 0.4, 0.3, 0.3]}, "ωB97M-V_log10_chance_per_collision": [-5.3, -5.5, -5.6, -5.7], "ωB97M-V_limited_at_300_°C_by": "a saddle", "ωB97M-V_tunnelling_factor_at_the_highest_saddle": [1.0, 1.0, 1.0, 1.0]}, "doubts": ["Some of these results are doubtful; see the notes after them."], "notes_on_the_results": {"doubts": ["Its highest saddle lies below the free reactants in electronic energy, where transition-state theory overstates the rate. No barrier was sought on the way into the complex before it."]}, "run_times": ["search over shapes, conformers and spins, with the learned potential OrbMol-v2, 4 runs (2 to 16 atoms): 14 to 82 s each on 4 vCPUs (AMD EPYC, Intel Xeon).", "ωB97X-D3(BJ) relaxations and vibrations, and single points in four functionals, in PySCF (6 atoms): 1,615 s on 8 vCPUs (AMD EPYC).", "ωB97X-D3(BJ) relaxations and vibrations, and single points in four functionals, in PySCF, 2 runs (2 to 12 atoms): 10 to 291 s each on 4 vCPUs (AMD EPYC).", "ωB97X-D3(BJ) relaxations and vibrations, and single points in four functionals, in PySCF (16 atoms): 4,386 s on 16 vCPUs (Intel Xeon).", "search for a reaction's path, with the learned potential OrbMol-v2, 2 runs (18 atoms): 495 to 534 s each on 16 vCPUs (AMD EPYC, Intel Xeon).", "ωB97X-D3(BJ) saddle search and vibrations, and single points in four functionals, in PySCF (18 atoms): 3,477 s on 16 vCPUs (Intel Xeon).", "ωB97X-D3(BJ) relaxation of a complex, its vibrations, and single points in four functionals, in PySCF (18 atoms): 4,183 s on 16 vCPUs (Intel Xeon)."]}